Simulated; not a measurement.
{"title": "Ordered monolayers of R–Si(OH)₃ (R = octyl) on hydroxylated α-Al₂O₃(0001), with 15.3 bridging OH per nm²", "method": "Plane-wave PAW DFT in VASP 6.6.1, at 0 K with no vibrations. rev-vdW-DF2 relaxed the structures, and r²SCAN+rVV10, optB88-vdW and BEEF-vdW are single points on those. The three vdW-DFs use VASP's recommended PAW datasets at 500 eV, and r²SCAN+rVV10 harder ones at 600 eV. The single points have real-space projectors, a dipole correction and on a metal a finer mesh of k-points than the relaxations. Smearing is Gaussian, of 0.15 eV on a metal and otherwise 0.03, and energies are extrapolated to none. At each density, rigid molecules with extended chains were packed from random starts, the learned potential PET-MAD-S with D3 relaxed and varied the best of those, and DFT relaxed the lowest few. The free molecule is the lowest of up to four conformers, with its chain extended. Where a layer seemed to lie too high it had a further start, which was built from a like layer with another tail or on a like face, or came from a longer search on the potential.", "known_errors": "This kind of calculation missed our marks against measured monolayers, each of which was compared at its measured density, or else at the one with the lowest energy per molecule. For 33 layers the change of work function was off by 0.5 to 0.6 eV (69 to 87%, by the functional), mostly too negative, which is about as poor as guessing one value. Only 8 of those were measured from a clean face, and there rev-vdW-DF2 was off by 0.4 eV (56%). The tilts of 22 were off by 23° (109%), mostly too large. The thicknesses of 13 were off by 18%, and the densities of 18 by 19%, both mostly too small. The energies are unchecked. A second, harder search of 55 random layers found a packing over 0.1 eV lower for 3 of them, by up to 0.3 eV (16%). It moved their changes of work function, which depend strongly on the packing, by about 0.14 eV (12%) on average, and by up to 1.6 eV. Finer k-points moved 16 layers' energies by at most 0.02 eV (0.3% on average). The layer is a perfect crystal with at most three molecules in its cell, on a flat face. So small a cell can space the heads unevenly, which overstates a layer's crowding. A real layer has disordered chains, domains and pinholes, and may rebuild the face, as thiolates do on Cu, Ag and Au by binding adatoms. The search started from the stated form of the head, with acidic protons free to move, so another form may be lower. No barrier to forming the layer, or to its falling apart, was calculated. The energies leave out the entropy that a gas loses on binding, and any solvent, so they don't by themselves say which density forms. Its silanols aren't condensed with each other, as a real silane layer's partly are.", "face": {"name": "hydroxylated α-Al₂O₃(0001), with 15.3 bridging OH per nm²", "made": "The slab was cut from the bulk crystal, with 4 Al–O₃–Al layers, of which the lowest is held. Each outer Al was replaced by three H. Its back is bare and relaxed. It keeps the lattice constants of r²SCAN+rVV10, and was relaxed again in each layer's own cell."}, "molecule": {"formula": "C₈H₂₀O₃Si", "smiles": "O[Si](O)(O)CCCCCCCC", "R": "octyl"}, "equation": "O–H* + R–Si(OH)₃ → O–Si(OH)₂R* + H₂O", "notation": "* marks what is on the face, and a negative energy is downhill from the clean face and the gas. A tilt is from the face's normal, and the thickness runs from the clean face's highest atom to each molecule's highest, both other than H, and is averaged over the cell's molecules. The change of work function is that of the vacuum level over the face, against that under the slab. It leaves out band bending.", "layers": [{"molecules_per_nm²": 5.11, "area_per_molecule_Å²": 19.6, "molecules_in_the_cell": 1, "k_points": "4×4", "energy_of_the_equation_per_molecule_eV": {"rev-vdW-DF2": -0.57, "r²SCAN+rVV10": -0.61, "optB88-vdW": -0.92, "BEEF-vdW": 0.02}, "energy_per_area_in_rev-vdW-DF2_eV_per_nm²": -2.9, "change_of_work_function_eV": {"rev-vdW-DF2": 0.98, "r²SCAN+rVV10": 1.05, "optB88-vdW": 0.98, "BEEF-vdW": 1.01}, "tilt_of_each_tail_degrees": [4], "thickness_Å": 12.3, "gauche_bonds_within_the_cell's_tails": 0, "each_molecule's_bonds_to_the_face_Å": ["Si–O 1.66"], "packings_relaxed_with_the_potential": 80, "DFT's_other_packings_above_it_eV_per_molecule": [0.0, 0.1]}, {"molecules_per_nm²": 3.41, "area_per_molecule_Å²": 29.3, "molecules_in_the_cell": 2, "k_points": "2×4", "energy_of_the_equation_per_molecule_eV": {"rev-vdW-DF2": -1.01, "r²SCAN+rVV10": -1.05, "optB88-vdW": -1.37}, "energy_per_area_in_rev-vdW-DF2_eV_per_nm²": -3.4, "change_of_work_function_eV": {"rev-vdW-DF2": 1.74, "r²SCAN+rVV10": 1.81, "optB88-vdW": 1.75, "BEEF-vdW": 1.76}, "tilt_of_each_tail_degrees": [52, 50], "thickness_Å": 8.4, "gauche_bonds_within_the_cell's_tails": 0, "each_molecule's_bonds_to_the_face_Å": ["Si–O 1.69", "Si–O 1.68"], "packings_relaxed_with_the_potential": 80, "DFT's_other_packings_above_it_eV_per_molecule": [0.03, 0.04, 0.1]}], "between_the_densities": {"molecules_per_nm²_with_the_lowest_energy_per_molecule": {"rev-vdW-DF2": 3.41, "r²SCAN+rVV10": 3.41, "optB88-vdW": 3.41, "BEEF-vdW": 3.41}, "one_density_is_within_0.05_eV_of_the_lowest_in_every_method": true, "energy_of_each_added_molecule_eV": {"from 3.41 to 5.11 per nm²": {"rev-vdW-DF2": 0.3, "r²SCAN+rVV10": 0.3, "optB88-vdW": 0.0}}, "note": "An added molecule's energy is a small difference between two layers, which magnifies their errors several times."}, "structure_of_one_layer": {"molecules_per_nm²": 3.41, "cell_Å": [[1.797, 12.447, 0.0], [-4.491, 1.556, 0.0], [0.0, 0.0, 42.0]], "atoms_Å": ["Al -4.49 1.56 1.00 held", "O 1.12 8.37 1.14 held", "O -0.62 3.01 1.14 held", "O -3.19 2.62 1.14 held", "Al -3.59 4.15 2.00 held", "Al -1.80 2.07 2.30", "O -3.88 5.60 3.30", "O -0.22 1.63 3.30", "O -2.20 3.66 3.31", "Al -1.79 9.33 4.17", "Al -3.59 4.16 4.65", "O -0.62 3.20 5.53", "O -3.41 2.53 5.53", "O -2.26 5.16 5.50", "Al -1.85 2.07 6.49", "Al -0.86 4.66 6.75", "O -2.06 3.60 7.64", "H -2.94 4.04 7.66", "O -0.20 8.90 7.59", "H -0.04 7.93 7.59", "O -2.14 10.90 7.63", "H -1.36 11.51 7.65", "Al -0.90 4.67 1.00 held", "O -1.57 0.59 1.14 held", "O -1.52 7.68 1.14 held", "O 0.40 5.74 1.14 held", "Al 0.00 7.26 2.00 held", "Al -2.69 6.74 2.30", "O -0.28 8.70 3.30", "O -1.11 6.29 3.30", "O -3.09 8.33 3.30", "Al -4.49 1.56 4.18", "Al 0.01 7.24 4.64", "O -1.52 7.88 5.51", "O 0.25 5.62 5.52", "O -3.17 9.79 5.51", "Al -2.66 6.75 6.49", "Al -1.76 9.33 6.76", "O -2.83 8.23 7.83", "O -3.05 1.13 7.65", "H -3.06 1.49 8.57", "O -0.50 1.46 7.82", "Al -1.80 9.34 1.00 held", "O -2.47 5.26 1.14 held", "O -2.42 12.34 1.14 held", "O -0.50 10.40 1.14 held", "Al -0.90 11.93 2.00 held", "Al 0.90 9.85 2.30", "O -1.18 13.39 3.30", "O -2.02 10.96 3.29", "O 0.50 11.46 3.30", "Al -0.90 4.66 4.18", "Al -0.91 11.93 4.63", "O -2.43 12.57 5.48", "O -0.68 10.29 5.46", "O 0.38 12.95 5.53", "Al 0.91 9.84 6.40", "Al -0.07 0.01 6.77", "O 0.58 11.29 7.60", "H 0.77 10.99 8.51", "O -3.83 5.73 7.64", "H -3.79 5.95 8.59", "O -1.24 6.19 7.62", "H -1.15 6.47 8.56", "Si -2.64 8.29 9.51", "O -2.93 9.87 9.89", "O -1.13 7.77 9.92", "C -3.69 7.20 10.62", "C -2.97 6.05 11.35", "C -3.83 5.44 12.46", "C -3.19 4.21 13.13", "C -4.19 3.44 13.99", "C -3.61 2.16 14.61", "C -4.64 1.37 15.42", "C -4.08 0.09 16.03", "H -2.64 10.45 9.13", "H -0.31 8.30 9.80", "H -4.04 7.93 11.38", "H -4.64 6.84 10.19", "H -2.70 5.26 10.62", "H -2.02 6.41 11.76", "H -4.03 6.21 13.22", "H -4.80 5.15 12.04", "H -2.32 4.52 13.74", "H -2.79 3.53 12.35", "H -5.06 3.17 13.36", "H -4.58 4.09 14.79", "H -3.21 1.52 13.80", "H -2.75 2.42 15.25", "H -5.04 2.02 16.22", "H -5.50 1.13 14.77", "H -3.68 -0.58 15.25", "H -3.25 0.31 16.72", "H -4.85 -0.47 16.58", "Si -5.05 3.00 9.50", "O -5.46 4.57 9.88", "O -3.59 2.56 10.08", "C -6.18 1.81 10.42", "C -5.53 0.63 11.17", "C -6.55 -0.09 12.04", "C -5.99 -1.27 12.83", "C -7.06 -1.97 13.67", "C -6.54 -3.19 14.44", "C -7.61 -3.85 15.31", "C -7.10 -5.08 16.06", "H -5.84 4.97 9.02", "H -2.72 3.03 10.17", "H -6.68 2.45 11.18", "H -7.01 1.44 9.79", "H -5.07 -0.09 10.47", "H -4.69 1.00 11.79", "H -6.99 0.65 12.75", "H -7.39 -0.44 11.41", "H -5.17 -0.93 13.49", "H -5.54 -2.00 12.13", "H -7.89 -2.29 13.01", "H -7.50 -1.25 14.38", "H -6.13 -3.93 13.72", "H -5.68 -2.88 15.08", "H -8.00 -3.11 16.03", "H -8.47 -4.13 14.67", "H -6.74 -5.86 15.36", "H -6.25 -4.83 16.72", "H -7.89 -5.54 16.68"]}, "run_times": ["rev-vdW-DF2 relaxation of a molecule in VASP, with the learned potential PET-MAD-S choosing the steps (32 atoms): 605 s on 32 vCPUs (AMD EPYC).", "single points of a molecule in VASP, in rev-vdW-DF2, optB88-vdW, BEEF-vdW (32 atoms): 441 s on 32 vCPUs (AMD EPYC).", "single points of a molecule in VASP, in r²SCAN+rVV10 (32 atoms): 290 s on 32 vCPUs (AMD EPYC).", "rev-vdW-DF2 relaxation of a molecule in VASP, with the learned potential PET-MAD-S choosing the steps (3 atoms): 206 s on 8 vCPUs (AMD EPYC).", "single points of a molecule in VASP, in rev-vdW-DF2, optB88-vdW, BEEF-vdW (3 atoms): 410 s on 8 vCPUs (AMD EPYC).", "single points of a molecule in VASP, in r²SCAN+rVV10 (3 atoms): 295 s on 8 vCPUs (AMD EPYC).", "search over packings with the learned potential PET-MAD-S and D3 (51 atoms): 423 s on 16 vCPUs (AMD EPYC).", "rev-vdW-DF2 relaxation in VASP, with the learned potential PET-MAD-S choosing the steps, 11 runs (51 to 124 atoms): 458 to 11,099 s each on 32 vCPUs (AMD EPYC).", "rev-vdW-DF2 relaxation in VASP, with the learned potential PET-MAD-S choosing the steps, 3 runs (22 atoms): 263 to 1,599 s each on 16 vCPUs (AMD EPYC).", "single points in VASP, in rev-vdW-DF2, optB88-vdW, BEEF-vdW, 3 runs (51 to 124 atoms): 414 to 1,060 s each on 32 vCPUs (AMD EPYC, Intel Xeon).", "single points in VASP, in r²SCAN+rVV10, 4 runs (22 to 124 atoms): 431 to 1,783 s each on 32 vCPUs (AMD EPYC).", "single points in VASP, in rev-vdW-DF2, with spin, 2 runs (51 to 124 atoms): 880 to 1,940 s each on 32 vCPUs (AMD EPYC, Intel Xeon).", "single points in VASP, in rev-vdW-DF2, optB88-vdW, BEEF-vdW (22 atoms): 398 s on 16 vCPUs (AMD EPYC).", "search over packings with the learned potential PET-MAD-S and D3 (124 atoms): 981 s on 32 vCPUs (AMD EPYC)."]}